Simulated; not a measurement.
{"formula": "Cs5S3", "space_group": "I4/m", "property": "effective masses", "method": {"name": "r²SCAN+rVV10 without spin–orbit coupling or phonons, as the bare bands' conductivity masses, averaged over each edge's carriers at 300 K", "program": "The DFT code and BoltzTraP2 26.3.1", "known_error": "We have no test on bands as narrow as its holes', whose masses depend strongly on the functional, and whose real carriers often hop as small polarons, while in our tests the electrons' masses of 12 semiconductors were 8% off HSE06's."}, "notes": ["A carrier's mass is the harmonic mean over directions.", "The distance to the next band is the least at one k-point, among the states within 0.1 eV of the edge.", "Spin–orbit coupling splits a degenerate valence top, and can make the holes' density-of-states mass lighter.", "Values are capped at 50 mₑ. A heavier mass is only rough, and the interpolation's noise can make it far too light.", "Coordinates of k are in the reciprocal axes of the conventional cell.", "The remaining notes are on the crystal's structure and ground state.", "The gap in r²SCAN+rVV10 is typically 20 to 30% too narrow, by our tests."], "structure": {"cell": {"a": 13.397, "c": 6.61}, "sites": [["Cs", "4d", 0, 0.5, 0.25], ["Cs", "8h", 0.0843, 0.2069, 0], ["Cs", "8h", 0.2713, 0.4088, 0], ["S", "4e", 0, 0, 0.3391], ["S", "8h", 0.1537, 0.6588, 0]], "relaxed_in": "r²SCAN+rVV10", "starting_structure": "a guess, made by putting other elements into another crystal's structure, and relaxing or resizing it with learned potentials"}, "values": {"electron_mass_mₑ": 1.1, "electron_masses_by_direction_mₑ": {"in the ab plane": "over 50", "along c": 0.37}, "electron_density_of_states_mass_mₑ": 5.1, "effective_density_of_conduction_states_at_300_K_per_cm3": 2.9e+20, "conduction_bottom_at": "zone-boundary point k = (0.5, 0.5, 0.5)", "distance_to_the_next_conduction_band_eV": 1.66, "hole_mass_mₑ": 3.0, "hole_masses_by_direction_mₑ": {"in the ab plane": 2.4, "along c": 5.8}, "hole_density_of_states_mass_mₑ": 7.3, "effective_density_of_valence_states_at_300_K_per_cm3": 5e+20, "valence_top_at": "near k = (1, 0, 0.37)", "distance_to_the_next_valence_band_eV": 0.0}, "ground_state": {"method": "r²SCAN+rVV10", "program": "dft", "energy_above_hull_meV_per_atom": 12, "magnetic_order": "none"}, "notes_on_the_results": {"notes": ["Electrons, whose edge lies at the zone-boundary point k = (0.5, 0.5, 0.5): 1000 mₑ in the ab plane and 0.37 along c, with a harmonic mean of 1.11. Their density-of-states mass, with all bands and valleys, is 5.07 mₑ. At the edge's own wavevector, the next band lies 2.13 eV higher. Among the states within 0.1 eV of the edge, that vertical distance falls to about 1.66 eV.", "Two bands meet at the valence top, to within 5 meV."]}, "run_times": {"this_property": ["r²SCAN+rVV10 single point with band energies, 6 runs (16 atoms, 24 k-points): from 10 s (bands at 15 k-points) to 52 s (bands at 320 k-points) on 16 vCPUs, summing to 2.5 min.", "r²SCAN+rVV10 single point with band energies (16 atoms, 24 k-points, bands at 1 k-point): 16 s on 4 vCPUs (Intel Xeon).", "BoltzTraP2, band interpolation and Boltzmann transport (16 atoms, 11 bands, 612 irreducible k-points): 9 s on 4 vCPUs (AMD EPYC).", "Together these used 42 vCPU-minutes."]}}